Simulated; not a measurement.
{"subject": "Segregation of Cl to the Σ11 (113)[1-10] symmetric tilt boundary of Ag (fcc)", "series": ["Guests at the Σ11 (113)[1-10] symmetric tilt boundary of Ag (fcc), in which the guest changes", "Cl at the grain boundaries of Ag (fcc), in which the boundary changes", "Cl at the Σ11 (113)[1-10] symmetric tilt boundary of fcc metals, in which the host changes"], "method": "Plane-wave PAW r²SCAN, at a cutoff of 420 eV, with no spin–orbit coupling, zero-point energy or entropy. The periodic cell has 110 sites and one guest for every 0.70 nm² of the boundary, 8.7 Å from its images. Its size is fixed, and its second boundary, whose atoms are held, is 13.8 Å away. The learned potential PET-MAD proposed forms at the boundary from 46 starts. r²SCAN relaxed 6 of those forms, mostly the likeliest to be lowest. The perfect crystal, in a cell of 108 sites, was searched likewise. The starts had the guest both on sites and in holes, and an atom that it replaces goes to the perfect crystal. A guest beside a vacancy wasn't tried, and a large one may lie lower there. Relaxations ran to 0.015 eV/Å, looser than the program's default, on 6 k-points with a Gaussian smearing of 0.25 eV. Each energy is a single point on 30 k-points, at a smearing of 0.15 eV, with a search for lower electronic states, extrapolated to no smearing. In those the program solves a few k-points and interpolates to the rest, which isn't its default, and the search's trials take a coarser mesh. The other cells' meshes are about as dense. The other methods are such single points on r²SCAN's lowest structures, scaled to their own volume of Ag: PBEsol (390 eV, lengths × 0.9869) and RPBE (390 eV, lengths × 1.0255). Neighbours are an element's atoms up to 1.25 times as far as its nearest. A segregation energy is a form's energy less that of the guest's lowest form in the perfect crystal, so a negative one means that the boundary binds it. Whether the guest would dissolve or precipitate isn't tested.", "known_errors": "In our tests on 14 cases in metals, twice the area moved the lowest segregation energy by 0.04 eV on average (6% of the mean size, and at most 0.20 eV), and the change in the work of separation by 0.05 eV on average (5% of the mean size, and at most 0.39 eV). Harder searches on other potentials found a form over 0.05 eV lower, in the bulk or at the boundary, in none of 40 random cases, and on the faces in 1 of 40.", "lab_check": "This sort missed its lab check, of segregation energies in metals. Differences between guests' enthalpies in one metal were off by 0.43 eV, or 139% of their measured size. The median of three of our higher-energy boundaries stood for a polycrystal. Ours is the lowest site's energy at 0 K, while a measurement is made hot, and averages over many sites.", "clean_boundary": {"method": "r²SCAN", "crystal": "fcc", "sigma": 11, "disorientation_deg": 50.48, "energy_J_m2": 0.181, "excess_volume_A": 0.16, "work_of_separation_J_m2": 1.95, "roomiest_hole_radius_A": 2.21, "roomiest_hole_radius_in_the_bulk_A": 2.05, "repeat_in_coincidence_cells": 1, "found_by": "A search of 4,305 trials on interatomic potentials, ranked by the learned PET-MAD, varied the grains' slide, the boundary's number of atoms and its repeat, at the crystal's composition. r²SCAN relaxed the lowest candidates, and this is the lowest of those that ended soundly, or the simplest that ties with it."}, "in_the_perfect_crystal": [{"form": "in place of Ag", "r²SCAN": {"site_without_the_guest": {"neighbours": "12 Ag at a mean 2.90 Å", "Voronoi_volume_A3": 17.3}, "guest_to_neighbours_A": {"Ag": [2.96, 2.96, 2.96, 2.96, 2.96, 2.96, 2.96, 2.96, 2.96, 2.97, 2.97, 2.97]}, "guest_Voronoi_volume_A3": 18.4, "largest_move_of_the_host_A": 0.06, "guest_Bader_charge_e": -0.58}}], "at_the_boundary": [{"form": "in place of Ag, 1.4 Å from the plane", "such_places_per_nm2": 14.31, "r²SCAN": {"site_without_the_guest": {"neighbours": "11 Ag at a mean 2.89 Å", "Voronoi_volume_A3": 17.8}, "guest_to_neighbours_A": {"Ag": [2.67, 2.9, 2.9, 2.9, 2.98, 2.98, 3.04, 3.04, 3.05, 3.12, 3.12]}, "guest_Voronoi_volume_A3": 19.2, "largest_move_of_the_host_A": 0.12, "guest_Bader_charge_e": -0.59, "segregation_energy_eV": -0.2}}, {"form": "in place of Ag, on the plane (the roomiest site)", "such_places_per_nm2": 7.16, "r²SCAN": {"site_without_the_guest": {"neighbours": "12 Ag at a mean 2.94 Å", "Voronoi_volume_A3": 18.3}, "guest_to_neighbours_A": {"Ag": [2.87, 2.88, 2.97, 2.97, 2.99, 3.0, 3.0, 3.0, 3.14, 3.15, 3.15, 3.15]}, "guest_Voronoi_volume_A3": 19.7, "largest_move_of_the_host_A": 0.1, "guest_Bader_charge_e": -0.59, "segregation_energy_eV": -0.11}}, {"form": "in place of Ag, 2.5 Å from the plane", "such_places_per_nm2": 14.31, "r²SCAN": {"site_without_the_guest": {"neighbours": "12 Ag at a mean 2.91 Å", "Voronoi_volume_A3": 17.4}, "guest_to_neighbours_A": {"Ag": [2.86, 2.86, 2.9, 2.93, 2.93, 2.96, 2.96, 3.03, 3.08, 3.08, 3.11, 3.11]}, "guest_Voronoi_volume_A3": 18.7, "largest_move_of_the_host_A": 0.13, "guest_Bader_charge_e": -0.58, "segregation_energy_eV": 0.01}}, {"form": "in place of Ag, 3.8 Å from the plane (the tightest site)", "such_places_per_nm2": 14.31, "r²SCAN": {"site_without_the_guest": {"neighbours": "12 Ag at a mean 2.90 Å", "Voronoi_volume_A3": 17.2}, "guest_to_neighbours_A": {"Ag": [2.92, 2.94, 2.95, 2.95, 2.95, 2.95, 2.96, 2.96, 2.96, 2.98, 2.99, 3.03]}, "guest_Voronoi_volume_A3": 18.4, "largest_move_of_the_host_A": 0.08, "guest_Bader_charge_e": -0.58, "segregation_energy_eV": 0.06}}, {"form": "interstitial, on the plane", "such_places_per_nm2": 7.16, "r²SCAN": {"nearest_site_of_the_clean_cell_A": 2.12, "guest_to_neighbours_A": {"Ag": [2.54, 2.54, 2.56, 2.56, 2.57, 2.57, 2.9, 2.96]}, "guest_Voronoi_volume_A3": 15.0, "largest_move_of_the_host_A": 0.42, "guest_Bader_charge_e": -0.58, "segregation_energy_eV": 1.09}}, {"form": "interstitial, with an atom of Ag pushed out of its site, 2.6 Å from the plane", "such_places_per_nm2": 14.31, "r²SCAN": {"site_without_the_guest": {"neighbours": "11 Ag at a mean 2.89 Å", "Voronoi_volume_A3": 17.8}, "guest_off_that_site_A": 1.53, "guest_to_neighbours_A": {"Ag": [2.54, 2.55, 2.56, 2.56, 2.57, 2.57, 2.83, 3.06]}, "guest_Voronoi_volume_A3": 15.1, "largest_move_of_the_host_but_for_the_pushed_atom_A": 1.44, "guest_Bader_charge_e": -0.58, "segregation_energy_eV": 1.27}}], "lowest_form": {"segregation_energy_eV": {"r²SCAN": -0.2, "PBEsol": -0.24, "RPBE": -0.19}, "agreement": "The methods agree on the sign. In r²SCAN, PBEsol and RPBE the boundary binds the guest. They span 0.05 eV, or 21% of the largest."}, "cohesion": {"method": "The cell is parted at the weakest cut that was found for the clean boundary (others may be as weak) by 13 Å of vacuum, with a dipole correction, and relaxed. The change in the work of separation is the guest's energy on the faces less that in its lowest form at the boundary (Rice and Wang's measure), so a positive one strengthens it and a negative one embrittles it. This is ideal brittle parting, with no plasticity, and it matters only as far as the guest gathers there. r²SCAN relaxed 6 of the potential's forms on the faces.", "lab_check": "This sort passed its lab check, of the sign of a guest's effect on cohesion in metals. Most of those measurements are loose, and the size of the change is unchecked.", "with_the_guest_in_its_lowest_form_on_or_just_under_either_face": {"form": "added, 2.0 Å beyond the outermost plane of a face", "r²SCAN": {"guest_to_neighbours_A": {"Ag": [2.49, 2.49]}, "largest_move_of_the_host_A": 0.11, "guest_Bader_charge_e": -0.57, "change_in_work_function_eV": 0.91, "segregation_energy_eV": -2.07}, "change_in_work_of_separation_eV_per_guest": {"r²SCAN": -1.87, "PBEsol": -1.99, "RPBE": -1.78}, "at_this_coverage": {"r²SCAN": {"J_m2": -0.43, "percent_of_the_clean_work": -22.0}}, "agreement": "The methods agree on the sign. In r²SCAN, PBEsol and RPBE it lowers the work of separation of the boundary. They span 0.21 eV, or 11% of the largest."}, "with_the_guest_left_where_that_cut_finds_it": {"form": "2.0 Å beyond the outermost plane of a face, with one Ag site left empty on the other face", "r²SCAN": {"site_without_the_guest": {"neighbours": "7 Ag at a mean 2.85 Å"}, "guest_to_neighbours_A": {"Ag": [2.49, 2.49]}, "largest_move_of_the_host_A": 0.11, "guest_Bader_charge_e": -0.57, "change_in_work_function_eV": 0.92, "segregation_energy_eV": -1.85}, "change_in_work_of_separation_eV_per_guest": {"r²SCAN": -1.65, "PBEsol": -1.75, "RPBE": -1.63}, "at_this_coverage": {"r²SCAN": {"J_m2": -0.38, "percent_of_the_clean_work": -19.4}}, "agreement": "The methods agree on the sign. In r²SCAN, PBEsol and RPBE it lowers the work of this parting, which isn't the easiest. They span 0.12 eV, or 7% of the largest."}}, "structure": {"about": "The lowest form at the boundary, relaxed in r²SCAN, in Å, from the guest outwards. The boundary is normal to z.", "cell": [[7.257, 4.814, 0.0], [-7.257, 4.814, 0.0], [0.0, 0.0, 27.546]], "atoms": "Cl 0.00 0.00 0.00; Ag 0.00 -0.17 2.66; Ag -1.49 2.11 -1.31; Ag 0.00 2.59 1.29; Ag 1.49 2.11 -1.31; Ag -2.97 -0.13 -0.13; Ag 2.97 -0.13 -0.13; Ag -1.47 -0.56 -2.60; Ag 1.47 -0.56 -2.61; Ag 0.00 -2.76 -1.29; Ag -1.48 -2.43 1.28; Ag 1.48 -2.43 1.28; Ag -2.90 -0.15 2.63; Ag 2.90 -0.15 2.63; Ag -2.91 2.48 1.26; Ag 2.91 2.48 1.26; Ag 0.00 1.64 -3.79; Ag -2.89 -2.74 -1.28; Ag 2.89 -2.74 -1.28; Ag -1.45 2.05 3.78; Ag 1.45 2.05 3.78; Ag 0.00 -2.77 3.79; Ag 0.00 4.24 -2.59; Ag -2.90 1.64 -3.79; Ag 2.90 1.64 -3.79; Ag -4.35 -0.55 -2.59; Ag 4.35 -0.55 -2.59; Ag 0.00 -0.98 -5.04; Ag -1.45 -3.17 -3.78; Ag 1.45 -3.17 -3.78; Ag -1.45 -0.58 5.07; Ag 1.45 -0.58 5.07; Ag -2.90 -2.76 3.80; Ag 2.91 -2.76 3.80; Ag -5.82 -0.13 -0.13; Ag 5.82 -0.13 -0.13; Ag -2.91 -0.99 -5.06; Ag 2.91 -0.99 -5.06; Ag -5.79 -0.15 2.65; Ag 5.80 -0.15 2.65; Ag 0.00 1.62 6.28; Ag -1.45 3.83 -5.05; Ag 1.45 3.83 -5.05; Ag -1.45 1.20 -6.27; Ag 1.45 1.20 -6.27; Ag 0.00 4.24 5.09; Ag -4.36 -0.58 5.09; Ag 4.36 -0.58 5.09; Ag -2.90 1.62 6.28; Ag 2.90 1.62 6.28; Ag -1.45 -3.19 6.28; Ag 1.45 -3.19 6.28; Ag 0.00 -3.61 -6.25; Ag 0.00 -1.01 7.54; Ag -4.35 1.20 -6.26; Ag 4.36 1.20 -6.26; Ag -1.45 -1.43 -7.52; Ag 1.45 -1.43 -7.52; Ag -2.90 -1.01 7.54; Ag 2.90 -1.01 7.54; Ag 0.00 3.38 -7.52; Ag -1.45 3.80 7.54; Ag 1.45 3.80 7.54; Ag 0.00 0.76 -8.72; Ag -4.35 -1.43 -7.52; Ag 4.36 -1.43 -7.52; Ag -1.45 1.18 8.75; Ag 1.45 1.18 8.75; Ag -2.90 0.76 -8.72; Ag 2.91 0.76 -8.72; Ag 0.00 -3.63 8.75; Ag -4.35 1.18 8.75; Ag 4.36 1.18 8.75; Ag 0.00 -1.88 -10.01; Ag -1.45 -1.45 10.01; Ag 1.45 -1.45 10.01; Ag -5.80 0.76 -8.71; Ag 5.81 0.76 -8.71; Ag -1.45 2.94 -10.01; Ag 1.45 2.94 -10.01; Ag 0.00 3.37 10.01; Ag -2.90 -1.88 -10.01; Ag 2.90 -1.88 -10.01; Ag -4.35 -1.45 10.01; Ag 4.35 -1.45 10.01; Ag 0.00 0.75 11.21; Ag -1.45 0.32 -11.16; Ag 1.45 0.32 -11.16; Ag -2.90 0.75 11.21; Ag 2.90 0.75 11.21; Ag -4.35 0.32 -11.16; Ag 4.36 0.32 -11.16; Ag 0.00 -4.49 -11.16; Ag -5.80 0.75 11.21; Ag 0.00 -1.88 12.50; Ag 5.81 0.75 11.21; Ag 0.00 2.52 -12.53; Ag -1.45 -2.29 -12.53; Ag 1.45 -2.29 -12.53; Ag -1.45 2.93 12.50; Ag 1.45 2.93 12.50; Ag -2.90 -1.88 12.50; Ag 2.90 -1.88 12.50; Ag -2.90 2.52 -12.53; Ag 2.91 2.52 -12.53; Ag -1.45 0.32 13.65; Ag 1.45 0.32 13.65; Ag -4.35 0.32 13.65; Ag 4.36 0.32 13.65; Ag 0.00 -4.49 13.65"}, "run_times": ["relaxations with the learned potential PET-MAD, which propose the guest's sites, 3 runs (108 to 110 atoms): 116 to 258 s each on 16 vCPUs (AMD EPYC, Intel Xeon).", "r²SCAN relaxation, 13 runs (108 to 111 atoms): 103 to 541 s each on 8 vCPUs (AMD EPYC, Intel Xeon).", "r²SCAN single point, with a search for lower electronic states, in the DFT code (108 atoms): 31 s on one H200.", "r²SCAN single point, with a search for lower electronic states, in the DFT code, 8 runs (108 to 111 atoms): 152 to 833 s each on 16 vCPUs (AMD EPYC, Intel Xeon, Intel Xeon 6975P-C).", "PBEsol stresses of the perfect crystal, for its lattice, in the DFT code (1 atoms): 7 s on 16 vCPUs (AMD EPYC).", "PBEsol single point, with a search for lower electronic states, in the DFT code, 2 runs (108 atoms): 118 to 157 s each on 16 vCPUs (AMD EPYC, Intel Xeon).", "RPBE stresses of the perfect crystal, for its lattice, in the DFT code (1 atoms): 5 s on 16 vCPUs (AMD EPYC).", "RPBE single point, with a search for lower electronic states, in the DFT code, 2 runs (108 atoms): 136 to 160 s each on 16 vCPUs (Intel Xeon).", "PBEsol single point, with a search for lower electronic states, in the DFT code, 5 runs (110 to 111 atoms): 21 to 32 s each on one H100.", "RPBE single point, with a search for lower electronic states, in the DFT code, 5 runs (110 to 111 atoms): 18 to 28 s each on one H100.", "r²SCAN relaxation, 9 runs (110 to 111 atoms): 12 to 25 s each on one H100.", "r²SCAN single point, with a search for lower electronic states, in the DFT code, 3 runs (110 to 111 atoms): 44 to 53 s each on one H100."]}